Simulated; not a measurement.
{"series": "Adsorption of the compounds MCl4 on hydroxylated monoclinic ZrO₂(001), with 7.5 bridging OH per nm²", "what_changes": "the central atom M", "about": "These values are gathered from the members' own records, and the series may have further members that aren't given here. A pair of members is compared in the methods that have both. The methods disagree on it if two put it in opposite orders, each by more than any stated margin, and it's otherwise too close to tell if one is within that margin. Signs are counted likewise. A percentage is null where the mean size is within the margin. Agreement between methods doesn't show that they're right.", "quantities": [{"quantity": "adsorption energy, in eV", "methods_and_checks": ["Plane-wave PAW DFT, with one adsorbate in a periodic slab's cell. A learned potential proposed the poses, r²SCAN+rVV10 relaxed the best, and the other functionals took its lowest structure, which they relaxed again on metals and left as it was elsewhere, so another form may be lower in them. Each value is for the lowest structure found in which the adsorbate stays whole, counted from the clean slab and the free adsorbate, and is negative for binding. A member that reacted in every start, or in effect in its lowest structure, is missing. Reactions weren't searched for and no barrier was calculated, so a member with no remark on a lower product may be only metastable too. Members can also differ in their cell, as each one's coverage shows, and unlike surfaces in their slab's thickness and in how fully they're ended."], "members": [{"member": "SiCl4", "note": "0.9 per nm²; Si bonded to the surface's O at 1.64 Å, hydrogen-bonded; its class is unchecked against measurements", "r²SCAN+rVV10": -1.65, "rev-vdW-DF2": -1.34, "RPBE-D3": -1.04, "HSE06-D3": -1.85, "ωB97M-V": -1.79}, {"member": "TiCl4", "note": "0.9 per nm²; Ti bonded to the surface's O at 1.87 Å, hydrogen-bonded; the search also met a lower product of a reaction, at -2.17 eV in r²SCAN+rVV10; its class is unchecked against measurements", "r²SCAN+rVV10": -2.15, "rev-vdW-DF2": -1.74, "RPBE-D3": -1.54, "HSE06-D3": -2.44, "ωB97M-V": -2.29}, {"member": "HfCl4", "note": "0.9 per nm²; Hf bonded to the surface's O at 2.05 Å, hydrogen-bonded; its class is unchecked against measurements", "r²SCAN+rVV10": -2.75, "rev-vdW-DF2": -2.29, "RPBE-D3": -1.97, "HSE06-D3": -3.0, "ωB97M-V": -2.97}], "agreement": {"margin": 0.05, "all methods": {"on_each_member's_sign": {"agree": 3, "disagree": 0}, "on_each_pair's_order": {"agree": 3, "disagree": 0}}, "rev-vdW-DF2 against r²SCAN+rVV10": {"on_each_member's_sign": {"agree": 3, "disagree": 0}, "on_each_pair's_order": {"agree": 3, "disagree": 0}, "mean_difference": 0.393, "mean_absolute_difference_as_percent_of_the_mean_size": 18.0, "mean_absolute_difference_in_changes_between_members_as_percent_of_their_mean_size": 13.6}, "RPBE-D3 against r²SCAN+rVV10": {"on_each_member's_sign": {"agree": 3, "disagree": 0}, "on_each_pair's_order": {"agree": 3, "disagree": 0}, "mean_difference": 0.667, "mean_absolute_difference_as_percent_of_the_mean_size": 30.5, "mean_absolute_difference_in_changes_between_members_as_percent_of_their_mean_size": 15.5}, "HSE06-D3 against r²SCAN+rVV10": {"on_each_member's_sign": {"agree": 3, "disagree": 0}, "on_each_pair's_order": {"agree": 3, "disagree": 0}, "mean_difference": -0.247, "mean_absolute_difference_as_percent_of_the_mean_size": 11.3, "mean_absolute_difference_in_changes_between_members_as_percent_of_their_mean_size": 8.2}, "ωB97M-V against r²SCAN+rVV10": {"on_each_member's_sign": {"agree": 3, "disagree": 0}, "on_each_pair's_order": {"agree": 3, "disagree": 0}, "mean_difference": -0.167, "mean_absolute_difference_as_percent_of_the_mean_size": 7.6, "mean_absolute_difference_in_changes_between_members_as_percent_of_their_mean_size": 7.3}}}]}